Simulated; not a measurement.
{"formula": "CrPd2", "space_group": "Pnma", "property": "orbital make-up of the electronic states", "method": {"name": "r²SCAN, with Löwdin's projections of the states", "program": "our DFT code", "known_error": "In our tests on 61 crystals, our DFT code and VASP agreed within 0.05 eV on a centre and 1 point on a share nine times in ten, but another choice of orbitals often changes a share by 10 to 60% of itself, and typically moves a centre by 0.1 eV, or by 0.3 for an early metal's d and 0.7 for a metal's p."}, "notes": ["Our DFT code projects the states on free atoms' orbitals, made orthogonal by Löwdin's method, and our own script averages over energy, so counts and shares are approximate.", "A shell's centre is the mean energy of the middle 80% of its filled states, over all its element's atoms, and its marks are the means around their 10% and 90% points. Its count includes its share of the bonds, so a formally empty shell has one too.", "Energies are from the Fermi level, and states are counted down to −12 eV, or −17 for Cr 3d. A shell may have gaps between its marks, so its centre is a mean and needn't be a level. Weight in a distant band can pull a mark far out, and the centre too.", "Densities of states are of both spins, and are converged to about 5%, except beside narrow peaks and in dips. Those at the Fermi level are averaged over about 0.1 eV, so beside a steep edge they take in its tail.", "The rest of the states lies in shells that aren't named, such as most elements' outer s, or in no orbital, as between the atoms. Most metals' empty p shells aren't projected on, so their neighbours' counts and shares take in part of that weight.", "The remaining notes are on the crystal's structure and ground state.", "r²SCAN can give a metal moments that are too large, or that the real one lacks, and can choose the wrong order.", "r²SCAN's large moments on Cr made several metals' volumes over 5% too large in our tests."], "caution": "The crystal's structure or ground state is in some doubt; see the notes after the results.", "structure": {"cell": {"a": 5.467, "b": 3.963, "c": 8.175}, "sites": [["Cr", "4c", 0.1429, 0.25, 0.0915], ["Pd", "4c", 0.1014, 0.25, 0.7596], ["Pd", "4c", 0.1407, 0.25, 0.4223]], "relaxed_in": "r²SCAN", "starting_structure": "a guess, made by putting other elements into another crystal's structure, and relaxing or resizing it with learned potentials"}, "values": {"filled_shells": {"Cr 3d": {"electrons_per_atom": 4.8, "centre_eV": -1.82, "lower_mark_eV": -4.3, "upper_mark_eV": -0.3}, "Pd 4d": {"electrons_per_atom": 9.3, "centre_eV": -2.97, "lower_mark_eV": -4.7, "upper_mark_eV": -1.0}}, "states_at_the_fermi_level_per_eV_per_atom": 1.0, "mean_states_per_eV_per_atom_in_ranges_from_the_fermi_level": {"−1.5 to 0 eV": 1.32, "−0.3 to 0 eV": 1.1, "0 to 0.3 eV": 0.71, "0 to 1.5 eV": 0.48}, "shares_at_the_fermi_level_percent": {"Cr 3d": 48, "Pd 4d": 43, "the rest": 9}, "states_at_the_fermi_level_per_eV_per_atom_of_its_element": {"Cr 3d": 1.44, "Pd 4d": 0.64}}, "ground_state": {"method": "r²SCAN", "program": "our DFT code", "energy_above_hull_meV_per_atom": 0, "magnetic_order": "antiferromagnetic"}, "notes_on_the_results": {"notes": ["Within 1.5 eV of the Fermi level the density of states, per eV and atom and averaged over about 0.1 eV, is highest (1.61) at −0.95 eV. Within 1.5 eV of the Fermi level it is lowest (0.32) at +0.75 eV.", "The remaining notes are on the crystal's structure and ground state.", "Learned potentials relaxed some other structures of this formula and put them higher, and DFT didn't calculate them, so one may still be lower.", "In its magnetic order, a distortion shifts atoms by up to 0.02 Å, which is averaged out in the structure that is given."]}, "run_times": {"this_property": ["Our DFT code, r²SCAN single point with density of states (24 atoms, 175 k-points, 864-point k-mesh for the density of states, spin-polarised): 5.0 min on 16 vCPUs (Intel Xeon)."]}}